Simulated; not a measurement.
{"material": "Fm-3m CaS(100) on Fd-3m Si(100)", "family": "junctions of semiconductors and insulators", "design": {"substrate": "Si", "film": "CaS", "fit": 1}, "method": "One abrupt interface between two stoichiometric slabs in vacuum, at 0 K, with the film strained to the substrate. Indices are on the axes of each space group's standard setting. Each crystal was relaxed beforehand in r²SCAN+rVV10 in VASP. The learned potential PET-MAD ranked its faces and endings, and with D3 chose the arrangement, and but for magnetic metals and some other magnets set the film's thinning and inner displacements and each slab's far face, which DFT holds as they are. r²SCAN+rVV10 in our DFT code (PAW, 480 eV, dipole correction) relaxed up to 6 Å on each side of the interface, and the same atoms of each slab alone, for up to three pairs of endings. The values are those of the pair with the highest work of separation less the cost of its two cuts, which is the potential's less what the bare slabs gain in DFT. Band edges are those of the unstrained bulk crystals in HSE06, plus any spin–orbit shift from r²SCAN in VASP, lined up by the atoms' potentials in each slab's middle, and followed to the interface along any field there.", "check_against_measurements": {"summary": "The valence offsets were compared with published measurements on 103 pairs, whatever face was measured, and the conduction offsets on 40, many of them derived from measured gaps. They were 0.91 and 0.93 eV off (root mean square). Half of the valence offsets were within 0.38 eV, but 19 missed by over 1 eV, and the worst by 3.9 eV. Sorted afterwards, those with a face that is said to be made neutral by a partly filled plane, or with a warning of a field, did no better than predicting no change, and those with a gap of over 6 eV were about 1.2 eV off. The work and the dipole are unchecked. About a fifth of the library was added after this comparison: most of its magnets, ordered alloys and semimetals, every crystal of over 24 atoms, and those with Pr, Nd or a noble gas.", "properties": {"valence offset": {"bar": "missed, with a mean error in a change of 0.92 eV, against a bar of 0.35 and 1.76 for predicting no change", "least_change_taken_as_resolved": "0.95 eV"}, "conduction offset": {"bar": "missed, with a mean error in a change of 0.70 eV, against a bar of 0.35 and 1.42 for predicting no change", "least_change_taken_as_resolved": "0.95 eV"}}}, "known_limit": "Our DFT code often warns that a k-mesh, which is shifted off Γ, lacks the crystal's symmetry. For 107 bulk crystals with that warning, the HSE06 gaps were within 0.1 eV of VASP's. Its effect on the slabs is untested.", "warnings": ["Nothing tests how far the two crystals would react in time, or whether this interface could be grown. Other faces, endings or oxygen contents can give very different values."], "caution": "Some of these results are doubtful; see the notes after them.", "substrate": {"formula": "Si", "space_group": "Fd-3m", "lattice_lengths_A": [5.431, 5.431, 5.431], "face": "(100)", "cells_in_the_ending": 1, "outer_planes_before_relaxing": "Si, Si at 1.4 Å, Si at 2.7 Å", "hse06_gap_eV": 1.12, "r2scan_rvv10_gap_without_spin_orbit_coupling_eV": 0.72, "spin_orbit_coupling_included": false, "bare_ionisation_energy_eV": 5.63, "bare_electron_affinity_eV": 4.52}, "film": {"formula": "CaS", "space_group": "Fm-3m", "lattice_lengths_A": [5.684, 5.684, 5.684], "face": "(100)", "cells_in_the_ending": 1, "outer_planes_before_relaxing": "CaS, CaS at 2.8 Å", "on_the_relaxed_bare_face": "each element's outermost atom lies at a depth of 0.0 Å for S and 0.1 Å for Ca", "note": "The lattice lengths are the unstrained crystal's, and the bare levels the strained film's.", "hse06_gap_eV": 3.4, "r2scan_rvv10_gap_without_spin_orbit_coupling_eV": 2.75, "spin_orbit_coupling_included": false, "bare_ionisation_energy_eV": 5.26, "bare_electron_affinity_eV": 1.87}, "fit": "1 cell of CaS(100) on 1 of Si(100), with [01-1] along [011], in 14.7 Å² and 33 atoms; the film is strained by −4.5% and −4.5% in the plane and +1.5% along its normal", "values": {"valence_offset_eV": -1.85, "conduction_offset_eV": 0.43, "work_of_separation_J_per_m2": 1.11, "shortest_distance_across_A": 2.34, "interface_dipole_eV": -2.22, "alignment": "straddling (type I), with the lower conduction edge in Si and the higher valence edge in Si"}, "standard_errors": {}, "definitions": {"valence_offset_eV": "The film's valence edge less the substrate's.", "conduction_offset_eV": "The film's conduction edge less the substrate's.", "work_of_separation_J_per_m2": "The energy to part the interface into two relaxed slabs, with the film still strained.", "shortest_distance_across_A": "The shortest distance between an atom of the substrate and one of the film.", "interface_dipole_eV": "How far joining raises the film's levels against the substrate's, from where a common vacuum level puts them."}, "search": ["the learned potential PET-MAD, with D3's dispersion, relaxed 32 placings, and has a work of separation of 1.05 J/m² for this one", "Si ends, before relaxing and in one cell of its face, in Si, Si at 1.4 Å, Si at 2.7 Å", "CaS ends, before relaxing and in one cell of its face, in CaS, CaS at 2.8 Å", "the far face of Si, away from the interface, is capped with hydrogen, which the count of atoms includes"], "other_endings": [], "bonding": "shortest distance across 2.34 Å (S–Si, the film's atom first); contacts within 1.17 times their covalent radii and 0.7 Å of both atoms' shortest: S–Si 6.8 per nm² at 2.34 Å, Ca–Si 13.6 per nm² at 3.01 Å", "structure": {"cell_A": [[3.84, 0.0, 0.0], [0.0, 3.84, 0.0], [0.0, 0.0, 56.0]], "symbols": "Si Si Si Si Si Si Si Si Si Si Si Si Si Si Si Si Si H H Ca S Ca S Ca S Ca S Ca S Ca S Ca S", "substrate_atoms": 19, "positions_from_the_learned_potential_A": [[1.92, 2.22, 8.25], [3.84, 1.9, 9.54], [0.0, 3.82, 10.89], [1.92, 0.0, 12.25], [1.92, 1.92, 13.61], [0.0, 1.92, 14.96], [0.0, 0.0, 16.32], [1.92, 0.0, 17.68], [1.92, 1.92, 19.04], [0.0, 1.92, 20.39], [0.0, 0.0, 21.75], [1.92, 0.0, 23.11], [1.92, 1.92, 24.47], [0.0, 1.92, 25.82], [3.8, 3.84, 27.18], [1.88, 3.83, 28.55], [2.59, 1.91, 29.69], [1.91, 3.69, 8.02], [1.92, 1.66, 6.87], [0.05, 3.83, 49.04], [1.98, 1.91, 49.13], [1.97, 1.91, 46.23], [0.05, 3.83, 46.2], [0.05, 3.83, 43.34], [1.97, 1.91, 43.34], [1.97, 1.91, 40.45], [0.05, 3.83, 40.45], [0.05, 3.83, 37.57], [1.97, 1.91, 37.57], [1.97, 1.91, 34.75], [0.05, 3.83, 34.64], [0.04, 3.83, 31.65], [1.9, 1.91, 31.9]], "relaxed_positions_A": [[1.92, 2.22, 8.25], [3.84, 1.9, 9.54], [0.0, 3.82, 10.89], [1.92, 0.0, 12.25], [1.92, 1.92, 13.61], [0.0, 1.92, 14.96], [0.0, 0.0, 16.32], [1.92, 0.0, 17.68], [1.92, 1.92, 19.04], [0.0, 1.92, 20.39], [0.0, 0.0, 21.75], [1.92, 0.0, 23.11], [1.92, 1.92, 24.47], [0.0, 1.92, 25.83], [3.81, 3.84, 27.19], [1.89, 3.84, 28.57], [2.63, 1.92, 29.73], [1.91, 3.69, 8.02], [1.92, 1.66, 6.87], [0.04, 3.83, 49.07], [1.96, 1.91, 49.16], [1.96, 1.91, 46.27], [0.04, 3.84, 46.23], [0.03, 3.83, 43.37], [1.96, 1.91, 43.37], [1.96, 1.91, 40.49], [0.03, 3.83, 40.49], [0.03, 3.83, 37.6], [1.96, 1.91, 37.6], [1.96, 1.91, 34.76], [0.03, 3.83, 34.7], [-0.0, 3.84, 31.71], [1.87, 1.92, 31.95]], "largest_force_eV_per_A": 0.061}, "notes_on_the_results": {"warnings": ["Alone, the slab of Si has states deep in its gap, as a face that isn't fully reconstructed does. Its bare levels, the dipole and the work may therefore be far from a real surface's, and so may the line-up where the crystals hardly bond.", "In the slab of CaS, the elements' potentials have shifted from the bulk's by amounts that differ by 0.38 eV, and their mean places its edges."]}, "run_times": ["structure search with the learned potential PET-MAD and D3 (33 atoms): 76 s on 16 vCPUs (AMD EPYC).", "r²SCAN+rVV10 potentials and edges of a bulk crystal in our DFT code, 2 runs (2 atoms): 4 to 5 s each on 16 vCPUs (AMD EPYC, Intel Xeon).", "HSE06 band edges of a bulk crystal in our DFT code, 2 runs (2 atoms): 6 to 10 s each on 16 vCPUs (Intel Xeon).", "r²SCAN+rVV10 relaxation of a slab in our DFT code, 3 runs (14 to 33 atoms): 15 to 40 s each on 16 vCPUs (AMD EPYC).", "r²SCAN+rVV10 single point of a slab in our DFT code, 3 runs (14 to 33 atoms): 7 to 17 s each on 16 vCPUs (AMD EPYC)."]}